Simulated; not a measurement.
{"property": "how strain changes a point defect's energies", "host": "rutile GeO2", "formula": "GeO2", "defect": "Cu on a site of Ge", "symbol": "Cu_Ge", "method": "Plane-wave PAW DFT in our DFT code, in a supercell of 144 sites with one k-point away from Γ, Gaussian smearing of 0.01 eV and no symmetry, at 0 K and without vibrations, dispersion or spin–orbit coupling. Each charge starts from its own lowest site, structure and spin, which a search of many sites, rebonded shapes and random moves had found in r²SCAN and HSE06, without strain. HSE06 relaxed the atoms to 0.005 eV/Å without strain, and to 0.01 at each strain of the series. DD-r²SCAN and r²SCAN each moved the atoms again, without strain. Each method has its own lattice and elastic constants, and its cutoff's middle is 510 eV in HSE06, 570 eV in DD-r²SCAN and 570 eV in r²SCAN. DD-r²SCAN is a dielectric-dependent global hybrid on r²SCAN, whose 24.9% of exact exchange is the inverse of r²SCAN's optical permittivity. G₀W₀ gives only the slope of the host's gap, on r²SCAN's orbitals and lattice and among 4×4×4 k-points, and warned that its gap or screening isn't converged. Each relaxed cell was searched for lower electronic states, with an open shell's net spin held. A strained one starts from the unstrained structure and magnetic order, so another form may come lower under strain. Dipoles come from the stress less the perfect supercell's, averaged over the defect's own symmetry. Charged formation energies have Kumagai and Oba's correction, with r²SCAN's static permittivity and its slope in the strain. Their dipoles take the band edge's own slope, in place of the program's estimated offset.", "known_error": "Against measurements, and as a share of their mean size, HSE06 missed the volumes of 12 dopants in Si, Ge, GaAs and diamond by 20% on average, the pressure shifts of 16 levels in Si, Ge, GaAs and InP by 19%, and the traceless dipoles of 6 defects in Si and diamond by 26%, with every clear sign right. Most of those levels' shifts are largely the band's own. No other host was checked, and so no oxide or nitride.", "definitions": "Strain and stress are positive in tension. The conventional cell's a lies along x and its b in the plane of x and y, and tensors are listed as xx, yy, zz, yz, xz and xy. The elastic dipole is minus the formation energy's slope in the strain, with the atoms' chemical potentials fixed. The relaxation volume is that energy's slope in the pressure, where 1 Å³ is 6.24 meV/GPa. It's the crystal's change of volume at a fixed number of sites. An atom's listed neighbours are only its nearest, and may leave out bonds that are over about a tenth longer. A charged defect's values depend on where its electrons go, and have the Fermi level tied to the valence band's top unless they name the conduction band. Where a strain splits either edge, dipoles and slopes take its mean, while the series takes the highest valence state and the lowest conduction one. Under biaxial strain the crystal is a film on the named plane with a free face, and under uniaxial stress a bar along the named direction with free sides, both by linear elasticity. The values hold only for the printed form and its copies under the host's symmetry. Any form on an unlike site or along an unlike bond wasn't strained, though it can lie close in energy and have slopes of the other sign.", "notes": ["By the search it can also take the charge +1, at which it wasn't strained.", "All the methods share a supercell and k-point that needn't have the host's symmetry. Where an unpaired electron has nearly equal orbitals to choose from, that can pick one or turn the dipole.", "In r²SCAN the dipole of the charge 0 has other axes than in HSE06, so that state has turned or taken another distortion.", "At a biaxial strain of -2% in HSE06, the charge -2 may have changed its form, as its energy is 17 meV lower than the stresses account for."], "host_crystal": {"space_group": "P4_2/mnm", "a_b_c_Å": {"HSE06": [4.408, 4.408, 2.861], "DD-r²SCAN": [4.369, 4.369, 2.844], "r²SCAN": [4.412, 4.412, 2.87]}, "volume_per_atom_Å3": {"HSE06": 9.27, "DD-r²SCAN": 9.05, "r²SCAN": 9.31}, "bulk_modulus_GPa": {"HSE06": 244, "DD-r²SCAN": 274, "r²SCAN": 241}, "elastic_constants_in_HSE06_GPa": {"C11": 330, "C12": 179, "C13": 183, "C33": 603, "C44": 158, "C66": 261}, "band_gap_eV": {"HSE06": 3.85, "DD-r²SCAN": 5.43, "r²SCAN": 2.5}, "gap_under_pressure_meV_per_GPa": {"HSE06": 52.8, "DD-r²SCAN": 52.1, "r²SCAN": 51.4, "G₀W₀": 64.3}, "dipole_to_add_per_unit_charge_for_the_conduction_band_in_HSE06_eV": [11.6, 11.6, 20.1, 0.0, 0.0, 0.0]}, "states": [{"charge": 0, "net_spin_μB": 3, "structure_in_HSE06": {"point_group_within_0.04_Å": "m", "in_words": "One Cu has 6 O at 1.90 to 1.98 Å, and lies on a site of Ge, which in the perfect crystal has 6 neighbours at a mean 1.89 Å. The largest moments, in μB, are 1.16 on Cu, 0.87 on O, 0.16 on O and 0.14 on O.", "nearest_atoms_Å": ["Cu 0.00 0.00 0.00", "O -0.85 0.85 -1.47", "O 0.89 -0.90 -1.46", "O -1.34 -1.41 0.04", "O 1.41 1.34 0.04", "O -0.84 0.84 1.52", "O 0.90 -0.90 1.51"]}, "Bader_charges_and_volumes_in_HSE06": "Cu +1.61 e and 7.1 Å³; the perfect host's Ge +2.64 e and 5.9 Å³; the perfect host's O -1.32 e and 11.0 Å³", "elastic_dipole_eV": {"HSE06": [4.9, 4.9, 5.7, 0.8, -0.8, -2.2], "DD-r²SCAN": [5.3, 5.3, 5.8, 0.8, -0.8, -2.9], "r²SCAN": [3.1, 3.1, 4.6, 0.0, 0.0, 2.0]}, "relaxation_volume_Å3": {"HSE06": 3.3, "DD-r²SCAN": 3.1, "r²SCAN": 2.2}, "slopes_of_the_formation_energy": {"meV_per_%_of_biaxial_strain": {"(0 0 1)": {"HSE06": -63, "DD-r²SCAN": -71, "r²SCAN": -34}}, "meV_per_%_of_strain_under_uniaxial_stress": {"[1 0 0]": {"HSE06": -17, "DD-r²SCAN": -18, "r²SCAN": -9}}}}, {"charge": -1, "net_spin_μB": 2, "structure_in_HSE06": {"point_group_within_0.04_Å": "mmm", "in_words": "One Cu has 6 O at 1.93 to 1.95 Å, and lies on a site of Ge, which in the perfect crystal has 6 neighbours at a mean 1.89 Å. The largest moments, in μB, are 1.16 on Cu, 0.12 on O, 0.12 on O and 0.12 on O.", "nearest_atoms_Å": ["Cu 0.00 0.00 0.00", "O 0.87 -0.87 1.49", "O -0.87 0.87 -1.49", "O -0.87 0.87 1.49", "O 0.87 -0.87 -1.49", "O -1.38 -1.38 0.00", "O 1.38 1.38 0.00"]}, "Bader_charges_and_volumes_in_HSE06": "Cu +1.62 e and 7.1 Å³", "elastic_dipole_eV": {"HSE06": [3.2, 3.2, 4.8, 0.0, 0.0, 1.9], "DD-r²SCAN": [3.4, 3.4, 4.5, 0.0, 0.0, 1.8], "r²SCAN": [3.4, 3.4, 5.0, 0.0, 0.0, 1.9]}, "relaxation_volume_Å3": {"HSE06": 2.2, "DD-r²SCAN": 2.1, "r²SCAN": 2.4}, "relaxation_volume_with_the_Fermi_level_at_the_conduction_band_Å3": {"HSE06": -6.2, "DD-r²SCAN": -6.3, "r²SCAN": -5.8}, "slopes_of_the_formation_energy": {"meV_per_%_of_biaxial_strain": {"(0 0 1)": {"HSE06": -34, "DD-r²SCAN": -40, "r²SCAN": -37}}, "meV_per_%_of_strain_under_uniaxial_stress": {"[1 0 0]": {"HSE06": -9, "DD-r²SCAN": -10, "r²SCAN": -10}}}}, {"charge": -2, "net_spin_μB": 1, "structure_in_HSE06": {"point_group_within_0.04_Å": "mmm", "in_words": "One Cu has 6 O at 1.96 to 2.05 Å, and lies on a site of Ge, which in the perfect crystal has 6 neighbours at a mean 1.89 Å. The largest moments, in μB, are 0.79 on Cu.", "nearest_atoms_Å": ["Cu 0.00 0.00 0.00", "O 0.88 -0.88 1.51", "O -0.88 0.88 -1.51", "O 0.89 -0.89 -1.52", "O -0.89 0.89 1.52", "O 1.45 1.45 0.00", "O -1.45 -1.45 0.00"]}, "Bader_charges_and_volumes_in_HSE06": "Cu +1.36 e and 7.8 Å³", "elastic_dipole_eV": {"HSE06": [13.2, 13.2, 11.0, 0.0, 0.0, 7.1], "DD-r²SCAN": [12.9, 12.9, 12.4, 1.8, -1.8, 5.5], "r²SCAN": [12.3, 12.3, 10.8, 1.4, -1.4, 6.1]}, "relaxation_volume_Å3": {"HSE06": 8.5, "DD-r²SCAN": 7.5, "r²SCAN": 8.0}, "relaxation_volume_with_the_Fermi_level_at_the_conduction_band_Å3": {"HSE06": -8.5, "DD-r²SCAN": -9.2, "r²SCAN": -8.4}, "slopes_of_the_formation_energy": {"meV_per_%_of_biaxial_strain": {"(0 0 1)": {"HSE06": -197, "DD-r²SCAN": -182, "r²SCAN": -179}}, "meV_per_%_of_strain_under_uniaxial_stress": {"[1 0 0]": {"HSE06": -54, "DD-r²SCAN": -48, "r²SCAN": -47}}}}], "levels": [{"transition": "(0/-1)", "above_the_valence_band_eV": {"HSE06": 0.35, "DD-r²SCAN": 0.97, "r²SCAN": 0.01}, "growth_of_its_distance_from_the_valence_band_meV_per_GPa": {"HSE06": -6, "DD-r²SCAN": -7, "r²SCAN": 1}, "growth_of_its_distance_from_the_conduction_band_meV_per_GPa": {"HSE06": 59, "DD-r²SCAN": 59, "r²SCAN": 50}}, {"transition": "(-1/-2)", "above_the_valence_band_eV": {"HSE06": 2.52, "DD-r²SCAN": 3.32, "r²SCAN": 2.15}, "growth_of_its_distance_from_the_valence_band_meV_per_GPa": {"HSE06": 39, "DD-r²SCAN": 34, "r²SCAN": 35}, "growth_of_its_distance_from_the_conduction_band_meV_per_GPa": {"HSE06": 14, "DD-r²SCAN": 18, "r²SCAN": 16}}], "agreement_of_the_methods": "Each of the defect's volumes and slopes has 3 methods. Of the 15 that aren't close to zero, they differ on the sign of 1 (the shift of (0/-1) from the valence band), and their range is a median 14% of the largest size. They differ on the order of the charges' volumes. With r²SCAN in VASP at 600 eV, on the same lattice, elastic constants and k-points, the relaxation volume of the charge 0 is 2.1 Å³ against 2.2, which differs by 1% of the host's volume per atom. Its dipole's components change by up to 0.4 eV and its principal values by 0.4, of at most 5.1.", "series_in_HSE06": {"hydrostatic_pressure": {"volume_change_%": [-1.5, 0.0, 1.5], "pressure_GPa": [3.84, 0.0, -3.49], "band_gap_eV": [4.052, 3.854, 3.665], "charge_0": {"change_in_formation_energy_meV": [74, 0, -75], "mean_distance_from_Cu_to_its_6_nearest_O_Å": [1.926, 1.936, 1.947]}, "charge_-1": {"change_in_formation_energy_meV": [52, 0, -52], "mean_distance_from_Cu_to_its_6_nearest_O_Å": [1.928, 1.939, 1.95]}, "charge_-2": {"change_in_formation_energy_meV": [194, 0, -195], "mean_distance_from_Cu_to_its_6_nearest_O_Å": [1.985, 1.996, 2.007]}, "(0/-1)_above_the_valence_band_eV": [0.324, 0.346, 0.37], "(-1/-2)_above_the_valence_band_eV": [2.665, 2.523, 2.38]}, "biaxial_strain_on_(0 0 1)": {"strain_%": [-2.0, -1.0, 0.0, 1.0, 2.0], "stress_GPa": [-8.97, -4.23, 0.0, 3.73, 6.98], "volume_change_per_unit_strain": 1.39, "band_gap_eV": [4.126, 3.977, 3.854, 3.756, 3.685], "rise_of_the_valence_top_beyond_its_mean_slope_meV": [-15, -4, 0, -4, -15], "charge_0": {"change_in_formation_energy_meV": [132, 64, 0, -61, -119], "mean_distance_from_Cu_to_its_6_nearest_O_Å": [1.92, 1.928, 1.936, 1.944, 1.951]}, "charge_-1": {"change_in_formation_energy_meV": [86, 39, 0, -30, -52], "mean_distance_from_Cu_to_its_6_nearest_O_Å": [1.922, 1.93, 1.939, 1.947, 1.955]}, "charge_-2": {"change_in_formation_energy_meV": [316, 188, 0, -194, -374], "mean_distance_from_Cu_to_its_6_nearest_O_Å": [1.985, 1.991, 1.996, 2.004, 2.013]}, "(0/-1)_above_the_valence_band_eV": [0.301, 0.321, 0.346, 0.377, 0.413], "(-1/-2)_above_the_valence_band_eV": [2.753, 2.672, 2.523, 2.359, 2.201]}, "uniaxial_stress_along_[1 0 0]": {"strain_%": [-1.0, 0.0, 1.0], "stress_GPa": [-2.19, 0.0, 2.19], "volume_change_per_unit_strain": 0.38, "band_gap_eV": [3.891, 3.854, 3.829], "rise_of_the_valence_top_beyond_its_mean_slope_meV": [-7, 0, -6], "charge_0": {"change_in_formation_energy_meV": [15, 0, -19], "mean_distance_from_Cu_to_its_6_nearest_O_Å": [1.934, 1.936, 1.938]}, "charge_-1": {"change_in_formation_energy_meV": [15, 0, -4], "mean_distance_from_Cu_to_its_6_nearest_O_Å": [1.936, 1.939, 1.941]}, "charge_-2": {"change_in_formation_energy_meV": [65, 0, -46], "mean_distance_from_Cu_to_its_6_nearest_O_Å": [1.994, 1.996, 1.998]}, "(0/-1)_above_the_valence_band_eV": [0.346, 0.346, 0.361], "(-1/-2)_above_the_valence_band_eV": [2.573, 2.523, 2.482]}}, "run_times": ["HSE06 relaxation and search for lower states of the perfect supercell, in our DFT code (144 atoms): 21 s on one H200.", "HSE06 relaxation and search for lower states, in our DFT code, 4 runs (144 atoms): 24 to 45 s each on one H200.", "HSE06 relaxations and searches for lower states under strain of the perfect supercell, in our DFT code, 2 runs (144 atoms): 35 to 42 s each on one H200.", "HSE06 relaxations and searches for lower states under strain of the perfect supercell, in our DFT code (144 atoms): 75 s on one H100.", "HSE06 relaxations and searches for lower states under strain, in our DFT code, 3 runs (144 atoms): 135 to 238 s each on one H200.", "DD-r²SCAN relaxation and search for lower states of the perfect supercell, in our DFT code (144 atoms): 28 s on one H200.", "DD-r²SCAN relaxation and search for lower states, in our DFT code, 3 runs (144 atoms): 37 to 71 s each on one H200.", "r²SCAN relaxation and search for lower states of the perfect supercell, in our DFT code (144 atoms): 155 s on 8 vCPUs (Intel Xeon).", "r²SCAN relaxation and search for lower states, in our DFT code, 3 runs (144 atoms): 143 to 449 s each on 8 vCPUs (AMD EPYC)."]}